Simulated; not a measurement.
{"formula": "SrInTaO5", "space_group": "C2/c", "property": "Bader charges", "method": {"name": "r²SCAN, with Bader's analysis of the density", "program": "our DFT code", "known_error": "In our tests on over 100 crystals, our DFT code's and VASP's mean charges of an element differed by 0.01 e in the median, and by about 0.3 e at most, in perchlorates, where our DFT code's match a calculation with all the electrons."}, "notes": ["A Bader charge is not an oxidation state: in a salt it's usually smaller, and in an alloy it also counts how the atoms share the space.", "Our own script averages the atoms' charges, and gives any maximum of the density on a bond between two like atoms of a non-metal or metalloid to those atoms.", "The values leave out spin–orbit coupling.", "The remaining notes are on the crystal's structure and ground state.", "In a wide-gap oxide of Ti, V, Nb, Ta, Mo or W, the gap in r²SCAN is typically 0 to 15% below the measured edge of absorption, by our tests."], "values": {"mean_charges_e": {"Sr": 1.67, "In": 1.88, "Ta": 3.06, "O": -1.32}, "mean_basin_volumes_Å3": {"Sr": 17.8, "In": 14.8, "Ta": 9.0, "O": 15.6}}, "structure": {"cell": {"a": 7.091, "b": 9.601, "c": 7.678, "beta": 113.99}, "sites": [["Sr", "4e", 0, 0.3234, 0.25], ["In", "4e", 0, 0.6885, 0.25], ["Ta", "4a", 0, 0, 0], ["O", "4e", 0, 0.0516, 0.25], ["O", "8f", 0.0956, 0.196, 0.5801], ["O", "8f", 0.2068, 0.4515, 0.9198]], "relaxed_in": "r²SCAN", "starting_structure": "a guess, made by putting other elements into a known structure and scaling its cell"}, "ground_state": {"method": "r²SCAN", "program": "our DFT code", "energy_above_hull_meV_per_atom": 105, "magnetic_order": "none"}, "run_times": {"this_property": ["Our DFT code, r²SCAN single point with Bader charges (16 atoms, 160 k-points): 13 s on 16 vCPUs (AMD EPYC)."]}}